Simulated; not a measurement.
{"series": "Selective deposition: RuCp₂ [bis(cyclopentadienyl)ruthenium] on a layer of each inhibitor on amorphous SiO₂ with 4.1 OH per nm²", "what_changes": "the inhibitor", "about": "These values are gathered from the members' own records, and the series may have further members that aren't given here. A pair of members is compared in the methods that have both. The methods disagree on it if two put it in opposite orders, each by more than any stated margin, and it's otherwise too close to tell if one is within that margin. Signs are counted likewise. A percentage is null where the mean size is within the margin. Agreement between methods doesn't show that they're right.", "quantities": [{"quantity": "the whole precursor's adsorption energy on the full layer, in eV", "methods_and_checks": ["Plane-wave PAW DFT on slabs in the DFT code. Learned potentials proposed the structures, r²SCAN+rVV10 converged them, and any other method is a single point on those. Energies have no zero-point terms. Each member has the fastest of its searched reactions, by transition-state theory at 250 °C and 10 Pa, so the sort can change along the series. A product can fall back until its by-product leaves, or until a further step uses it up, which is assumed to take a second. An H atom that splits off an arriving molecule on a metal is assumed not to return. The layer is one packing in a small periodic cell, on an ideal slab, and a missing molecule repeats in every cell. A real layer has a range of gaps, and boundaries and dirt, and can spread aside to make room. A co-reactant can also change it, as by hydrolysing a silane's remaining ligands. So these numbers don't say whether a real film grows. No barrier in a layer has been checked against a measurement. Forty cases on layers were searched again, from another seed and with twice the effort. In r²SCAN+rVV10, 76 bound states moved by 0.06 eV on average (5% of the binding), and three were lower by 0.2 to 0.9 eV. 126 reactions' tops moved by 0.15 eV (13% of their mean distance from the gas's level): 12 were lower by 0.2 to 1.3 eV, and 14 higher by 0.2 to 1.0. So the fastest rate at 250 °C moved over a hundredfold on 17 of 75 faces. Both searches share their potentials and their rules for sites, and can miss the same path. These are calculated steps on ideal slabs, and no forecast of whether or where a film grows, even where the methods agree. A rule that we built on such steps called 22 of 50 published cases of selective deposition rightly (44%), where always saying “no selectivity” gets 25."], "members": [{"member": "AcOH [acetic acid]", "r²SCAN+rVV10": -0.68, "rev-vdW-DF2": -0.59, "optB88-vdW": -0.86, "HSE06-D3(BJ)": -0.7, "ωB97M-V": -0.75}, {"member": "BuPO₃H₂ [butylphosphonic acid]", "r²SCAN+rVV10": -0.81, "rev-vdW-DF2": -0.73, "optB88-vdW": -1.03, "HSE06-D3(BJ)": -0.8, "ωB97M-V": -0.92}, {"member": "Si(nPr)(OMe)₃ [trimethoxy(propyl)silane]", "r²SCAN+rVV10": -0.51, "rev-vdW-DF2": -0.48, "optB88-vdW": -0.7, "HSE06-D3(BJ)": -0.55, "ωB97M-V": -0.57}, {"member": "SiMe₂(NMe₂)₂ [bis(dimethylamino)dimethylsilane]", "r²SCAN+rVV10": -0.72, "rev-vdW-DF2": -0.69, "optB88-vdW": -0.98, "HSE06-D3(BJ)": -0.77, "ωB97M-V": -0.82}, {"member": "SiMe₃(NMe₂) [(dimethylamino)trimethylsilane]", "r²SCAN+rVV10": -0.54, "rev-vdW-DF2": -0.45, "optB88-vdW": -0.72, "HSE06-D3(BJ)": -0.56, "ωB97M-V": -0.65}], "agreement": {"margin": 0.1, "all methods": {"on_each_member's_sign": {"agree": 5, "disagree": 0}, "on_each_pair's_order": {"agree": 5, "disagree": 0, "too_close_to_tell": 5}}, "rev-vdW-DF2 against r²SCAN+rVV10": {"on_each_member's_sign": {"agree": 5, "disagree": 0}, "on_each_pair's_order": {"agree": 7, "disagree": 0, "too_close_to_tell": 3}, "mean_difference": 0.064, "mean_absolute_difference_as_percent_of_the_mean_size": 9.8, "mean_absolute_difference_in_changes_between_members_as_percent_of_their_mean_size": 23.1}, "optB88-vdW against r²SCAN+rVV10": {"on_each_member's_sign": {"agree": 5, "disagree": 0}, "on_each_pair's_order": {"agree": 7, "disagree": 0, "too_close_to_tell": 3}, "mean_difference": -0.206, "mean_absolute_difference_as_percent_of_the_mean_size": 31.6, "mean_absolute_difference_in_changes_between_members_as_percent_of_their_mean_size": 25.6}, "HSE06-D3(BJ) against r²SCAN+rVV10": {"on_each_member's_sign": {"agree": 5, "disagree": 0}, "on_each_pair's_order": {"agree": 6, "disagree": 0, "too_close_to_tell": 4}, "mean_difference": -0.024, "mean_absolute_difference_as_percent_of_the_mean_size": 4.3, "mean_absolute_difference_in_changes_between_members_as_percent_of_their_mean_size": 17.9}, "ωB97M-V against r²SCAN+rVV10": {"on_each_member's_sign": {"agree": 5, "disagree": 0}, "on_each_pair's_order": {"agree": 6, "disagree": 0, "too_close_to_tell": 4}, "mean_difference": -0.09, "mean_absolute_difference_as_percent_of_the_mean_size": 13.8, "mean_absolute_difference_in_changes_between_members_as_percent_of_their_mean_size": 17.9}}}, {"quantity": "the energy of the fastest reaction's top on the full layer, from the reactants, in eV", "methods_and_checks": ["Plane-wave PAW DFT on slabs in the DFT code. Learned potentials proposed the structures, r²SCAN+rVV10 converged them, and any other method is a single point on those. Energies have no zero-point terms. Each member has the fastest of its searched reactions, by transition-state theory at 250 °C and 10 Pa, so the sort can change along the series. A product can fall back until its by-product leaves, or until a further step uses it up, which is assumed to take a second. An H atom that splits off an arriving molecule on a metal is assumed not to return. The layer is one packing in a small periodic cell, on an ideal slab, and a missing molecule repeats in every cell. A real layer has a range of gaps, and boundaries and dirt, and can spread aside to make room. A co-reactant can also change it, as by hydrolysing a silane's remaining ligands. So these numbers don't say whether a real film grows. No barrier in a layer has been checked against a measurement. Forty cases on layers were searched again, from another seed and with twice the effort. In r²SCAN+rVV10, 76 bound states moved by 0.06 eV on average (5% of the binding), and three were lower by 0.2 to 0.9 eV. 126 reactions' tops moved by 0.15 eV (13% of their mean distance from the gas's level): 12 were lower by 0.2 to 1.3 eV, and 14 higher by 0.2 to 1.0. So the fastest rate at 250 °C moved over a hundredfold on 17 of 75 faces. Both searches share their potentials and their rules for sites, and can miss the same path. These are calculated steps on ideal slabs, and no forecast of whether or where a film grows, even where the methods agree. A rule that we built on such steps called 22 of 50 published cases of selective deposition rightly (44%), where always saying “no selectivity” gets 25."], "members": [{"member": "AcOH [acetic acid]", "note": "O–H* + RuCp₂ → O–Ru(C₅H₅)* + CpH.", "r²SCAN+rVV10": 2.54, "rev-vdW-DF2": 2.66, "optB88-vdW": 2.29, "HSE06-D3(BJ)": 2.88, "ωB97M-V": 2.78}, {"member": "BuPO₃H₂ [butylphosphonic acid]", "note": "[C₄H₉O₃P]H* + RuCp₂ → [C₄H₉O₃P]Ru(C₅H₅)* + CpH, where the inhibitor's group is in square brackets.", "r²SCAN+rVV10": 1.81, "rev-vdW-DF2": 1.99, "optB88-vdW": 1.55, "HSE06-D3(BJ)": 2.03, "ωB97M-V": 1.81}, {"member": "Si(nPr)(OMe)₃ [trimethoxy(propyl)silane]", "note": "O–[C₅H₁₃O₂Si]* + RuCp₂ → O–Ru(C₅H₅)* + [C₅H₁₃O₂Si]C₅H₅, where the inhibitor's group is in square brackets. Its top is a constrained structure, and no saddle.", "r²SCAN+rVV10": 4.79, "rev-vdW-DF2": 4.82, "optB88-vdW": 4.52, "HSE06-D3(BJ)": 5.06, "ωB97M-V": 4.75}, {"member": "SiMe₂(NMe₂)₂ [bis(dimethylamino)dimethylsilane]", "note": "O–H* + RuCp₂ → O–Ru(C₅H₅)* + CpH.", "r²SCAN+rVV10": 1.72, "rev-vdW-DF2": 1.75, "optB88-vdW": 1.33, "HSE06-D3(BJ)": 1.9, "ωB97M-V": 1.78}, {"member": "SiMe₃(NMe₂) [(dimethylamino)trimethylsilane]", "note": "O–H* + RuCp₂ → O–Ru(C₅H₅)* + CpH.", "r²SCAN+rVV10": 3.33, "rev-vdW-DF2": 3.49, "optB88-vdW": 3.07, "HSE06-D3(BJ)": 3.65, "ωB97M-V": 3.4}], "agreement": {"margin": 0.1, "all methods": {"on_each_member's_sign": {"agree": 5, "disagree": 0}, "on_each_pair's_order": {"agree": 9, "disagree": 0, "too_close_to_tell": 1}}, "rev-vdW-DF2 against r²SCAN+rVV10": {"on_each_member's_sign": {"agree": 5, "disagree": 0}, "on_each_pair's_order": {"agree": 9, "disagree": 0, "too_close_to_tell": 1}, "mean_difference": 0.104, "mean_absolute_difference_as_percent_of_the_mean_size": 3.7, "mean_absolute_difference_in_changes_between_members_as_percent_of_their_mean_size": 5.6}, "optB88-vdW against r²SCAN+rVV10": {"on_each_member's_sign": {"agree": 5, "disagree": 0}, "on_each_pair's_order": {"agree": 9, "disagree": 0, "too_close_to_tell": 1}, "mean_difference": -0.286, "mean_absolute_difference_as_percent_of_the_mean_size": 10.1, "mean_absolute_difference_in_changes_between_members_as_percent_of_their_mean_size": 3.8}, "HSE06-D3(BJ) against r²SCAN+rVV10": {"on_each_member's_sign": {"agree": 5, "disagree": 0}, "on_each_pair's_order": {"agree": 9, "disagree": 0, "too_close_to_tell": 1}, "mean_difference": 0.266, "mean_absolute_difference_as_percent_of_the_mean_size": 9.4, "mean_absolute_difference_in_changes_between_members_as_percent_of_their_mean_size": 5.5}, "ωB97M-V against r²SCAN+rVV10": {"on_each_member's_sign": {"agree": 5, "disagree": 0}, "on_each_pair's_order": {"agree": 9, "disagree": 0, "too_close_to_tell": 1}, "mean_difference": 0.066, "mean_absolute_difference_as_percent_of_the_mean_size": 2.9, "mean_absolute_difference_in_changes_between_members_as_percent_of_their_mean_size": 8.2}}}, {"quantity": "the whole precursor's adsorption energy on the layer with one molecule missing, in eV", "methods_and_checks": ["Plane-wave PAW DFT on slabs in the DFT code. Learned potentials proposed the structures, r²SCAN+rVV10 converged them, and any other method is a single point on those. Energies have no zero-point terms. Each member has the fastest of its searched reactions, by transition-state theory at 250 °C and 10 Pa, so the sort can change along the series. A product can fall back until its by-product leaves, or until a further step uses it up, which is assumed to take a second. An H atom that splits off an arriving molecule on a metal is assumed not to return. The layer is one packing in a small periodic cell, on an ideal slab, and a missing molecule repeats in every cell. A real layer has a range of gaps, and boundaries and dirt, and can spread aside to make room. A co-reactant can also change it, as by hydrolysing a silane's remaining ligands. So these numbers don't say whether a real film grows. No barrier in a layer has been checked against a measurement. Forty cases on layers were searched again, from another seed and with twice the effort. In r²SCAN+rVV10, 76 bound states moved by 0.06 eV on average (5% of the binding), and three were lower by 0.2 to 0.9 eV. 126 reactions' tops moved by 0.15 eV (13% of their mean distance from the gas's level): 12 were lower by 0.2 to 1.3 eV, and 14 higher by 0.2 to 1.0. So the fastest rate at 250 °C moved over a hundredfold on 17 of 75 faces. Both searches share their potentials and their rules for sites, and can miss the same path. These are calculated steps on ideal slabs, and no forecast of whether or where a film grows, even where the methods agree. A rule that we built on such steps called 22 of 50 published cases of selective deposition rightly (44%), where always saying “no selectivity” gets 25."], "members": [{"member": "AcOH [acetic acid]", "r²SCAN+rVV10": -0.61, "rev-vdW-DF2": -0.55, "optB88-vdW": -0.83, "HSE06-D3(BJ)": -0.69, "ωB97M-V": -0.7}, {"member": "BuPO₃H₂ [butylphosphonic acid]", "r²SCAN+rVV10": -0.91, "rev-vdW-DF2": -0.86, "optB88-vdW": -1.27, "HSE06-D3(BJ)": -0.98, "ωB97M-V": -1.05}, {"member": "Si(nPr)(OMe)₃ [trimethoxy(propyl)silane]", "r²SCAN+rVV10": -0.73, "rev-vdW-DF2": -0.66, "optB88-vdW": -0.96, "HSE06-D3(BJ)": -0.75, "ωB97M-V": -0.81}, {"member": "SiMe₂(NMe₂)₂ [bis(dimethylamino)dimethylsilane]", "r²SCAN+rVV10": -0.69, "rev-vdW-DF2": -0.63, "optB88-vdW": -0.96, "HSE06-D3(BJ)": -0.8, "ωB97M-V": -0.81}, {"member": "SiMe₃(NMe₂) [(dimethylamino)trimethylsilane]", "r²SCAN+rVV10": -0.69, "rev-vdW-DF2": -0.64, "optB88-vdW": -0.9, "HSE06-D3(BJ)": -0.78, "ωB97M-V": -0.77}], "agreement": {"margin": 0.1, "all methods": {"on_each_member's_sign": {"agree": 5, "disagree": 0}, "on_each_pair's_order": {"agree": 4, "disagree": 0, "too_close_to_tell": 6}}, "rev-vdW-DF2 against r²SCAN+rVV10": {"on_each_member's_sign": {"agree": 5, "disagree": 0}, "on_each_pair's_order": {"agree": 5, "disagree": 0, "too_close_to_tell": 5}, "mean_difference": 0.058, "mean_absolute_difference_as_percent_of_the_mean_size": 8.0, "mean_absolute_difference_in_changes_between_members_as_percent_of_their_mean_size": 7.8}, "optB88-vdW against r²SCAN+rVV10": {"on_each_member's_sign": {"agree": 5, "disagree": 0}, "on_each_pair's_order": {"agree": 5, "disagree": 0, "too_close_to_tell": 5}, "mean_difference": -0.258, "mean_absolute_difference_as_percent_of_the_mean_size": 35.5, "mean_absolute_difference_in_changes_between_members_as_percent_of_their_mean_size": 54.7}, "HSE06-D3(BJ) against r²SCAN+rVV10": {"on_each_member's_sign": {"agree": 5, "disagree": 0}, "on_each_pair's_order": {"agree": 4, "disagree": 0, "too_close_to_tell": 6}, "mean_difference": -0.074, "mean_absolute_difference_as_percent_of_the_mean_size": 10.2, "mean_absolute_difference_in_changes_between_members_as_percent_of_their_mean_size": 31.3}, "ωB97M-V against r²SCAN+rVV10": {"on_each_member's_sign": {"agree": 5, "disagree": 0}, "on_each_pair's_order": {"agree": 5, "disagree": 0, "too_close_to_tell": 5}, "mean_difference": -0.102, "mean_absolute_difference_as_percent_of_the_mean_size": 14.0, "mean_absolute_difference_in_changes_between_members_as_percent_of_their_mean_size": 25.0}}}, {"quantity": "the energy of the fastest reaction's top on the layer with one molecule missing, from the reactants, in eV", "methods_and_checks": ["Plane-wave PAW DFT on slabs in the DFT code. Learned potentials proposed the structures, r²SCAN+rVV10 converged them, and any other method is a single point on those. Energies have no zero-point terms. Each member has the fastest of its searched reactions, by transition-state theory at 250 °C and 10 Pa, so the sort can change along the series. A product can fall back until its by-product leaves, or until a further step uses it up, which is assumed to take a second. An H atom that splits off an arriving molecule on a metal is assumed not to return. The layer is one packing in a small periodic cell, on an ideal slab, and a missing molecule repeats in every cell. A real layer has a range of gaps, and boundaries and dirt, and can spread aside to make room. A co-reactant can also change it, as by hydrolysing a silane's remaining ligands. So these numbers don't say whether a real film grows. No barrier in a layer has been checked against a measurement. Forty cases on layers were searched again, from another seed and with twice the effort. In r²SCAN+rVV10, 76 bound states moved by 0.06 eV on average (5% of the binding), and three were lower by 0.2 to 0.9 eV. 126 reactions' tops moved by 0.15 eV (13% of their mean distance from the gas's level): 12 were lower by 0.2 to 1.3 eV, and 14 higher by 0.2 to 1.0. So the fastest rate at 250 °C moved over a hundredfold on 17 of 75 faces. Both searches share their potentials and their rules for sites, and can miss the same path. These are calculated steps on ideal slabs, and no forecast of whether or where a film grows, even where the methods agree. A rule that we built on such steps called 22 of 50 published cases of selective deposition rightly (44%), where always saying “no selectivity” gets 25."], "members": [{"member": "AcOH [acetic acid]", "note": "O–H* + RuCp₂ → O–Ru(C₅H₅)* + CpH.", "r²SCAN+rVV10": 1.67, "rev-vdW-DF2": 1.64, "optB88-vdW": 1.28, "HSE06-D3(BJ)": 1.78, "ωB97M-V": 1.94}, {"member": "BuPO₃H₂ [butylphosphonic acid]", "note": "[C₄H₉O₃P]H* + RuCp₂ → [C₄H₉O₃P]Ru(C₅H₅)* + CpH, where the inhibitor's group is in square brackets.", "r²SCAN+rVV10": 1.26, "rev-vdW-DF2": 1.34, "optB88-vdW": 0.8, "HSE06-D3(BJ)": 1.43, "ωB97M-V": 1.41}, {"member": "Si(nPr)(OMe)₃ [trimethoxy(propyl)silane]", "note": "O–H* + RuCp₂ → O–Ru(C₅H₅)* + CpH.", "r²SCAN+rVV10": 1.75, "rev-vdW-DF2": 1.92, "optB88-vdW": 1.44, "HSE06-D3(BJ)": 2.05, "ωB97M-V": 1.86}, {"member": "SiMe₂(NMe₂)₂ [bis(dimethylamino)dimethylsilane]", "note": "O–H* + RuCp₂ → O–Ru(C₅H₅)* + CpH.", "r²SCAN+rVV10": 1.63, "rev-vdW-DF2": 1.71, "optB88-vdW": 1.28, "HSE06-D3(BJ)": 1.76, "ωB97M-V": 1.76}, {"member": "SiMe₃(NMe₂) [(dimethylamino)trimethylsilane]", "note": "O–H* + RuCp₂ → O–Ru(C₅H₅)* + CpH.", "r²SCAN+rVV10": 1.5, "rev-vdW-DF2": 1.63, "optB88-vdW": 1.26, "HSE06-D3(BJ)": 1.78, "ωB97M-V": 1.71}], "agreement": {"margin": 0.1, "all methods": {"on_each_member's_sign": {"agree": 5, "disagree": 0}, "on_each_pair's_order": {"agree": 5, "disagree": 0, "too_close_to_tell": 5}}, "rev-vdW-DF2 against r²SCAN+rVV10": {"on_each_member's_sign": {"agree": 5, "disagree": 0}, "on_each_pair's_order": {"agree": 6, "disagree": 0, "too_close_to_tell": 4}, "mean_difference": 0.086, "mean_absolute_difference_as_percent_of_the_mean_size": 6.3, "mean_absolute_difference_in_changes_between_members_as_percent_of_their_mean_size": 39.1}, "optB88-vdW against r²SCAN+rVV10": {"on_each_member's_sign": {"agree": 5, "disagree": 0}, "on_each_pair's_order": {"agree": 6, "disagree": 0, "too_close_to_tell": 4}, "mean_difference": -0.35, "mean_absolute_difference_as_percent_of_the_mean_size": 22.4, "mean_absolute_difference_in_changes_between_members_as_percent_of_their_mean_size": 45.2}, "HSE06-D3(BJ) against r²SCAN+rVV10": {"on_each_member's_sign": {"agree": 5, "disagree": 0}, "on_each_pair's_order": {"agree": 6, "disagree": 0, "too_close_to_tell": 4}, "mean_difference": 0.198, "mean_absolute_difference_as_percent_of_the_mean_size": 12.7, "mean_absolute_difference_in_changes_between_members_as_percent_of_their_mean_size": 46.1}, "ωB97M-V against r²SCAN+rVV10": {"on_each_member's_sign": {"agree": 5, "disagree": 0}, "on_each_pair's_order": {"agree": 6, "disagree": 0, "too_close_to_tell": 4}, "mean_difference": 0.174, "mean_absolute_difference_as_percent_of_the_mean_size": 11.1, "mean_absolute_difference_in_changes_between_members_as_percent_of_their_mean_size": 34.8}}}]}